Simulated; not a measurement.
{"series": "Adsorption of compounds of Ga on hydroxylated wurtzite ZnO(0001), with 5.6 bridging OH per nm²", "what_changes": "the ligands", "about": "These values are gathered from the members' own records, and the series may have further members that aren't given here. A pair of members is compared in the methods that have both. The methods disagree on it if two put it in opposite orders, each by more than any stated margin, and it's otherwise too close to tell if one is within that margin. Signs are counted likewise. A percentage is null where the mean size is within the margin. Agreement between methods doesn't show that they're right.", "quantities": [{"quantity": "adsorption energy, in eV", "methods_and_checks": ["Plane-wave PAW DFT, with one adsorbate in a periodic slab's cell. A learned potential proposed the poses, r²SCAN+rVV10 relaxed the best, and the other functionals took its lowest structure, which they relaxed again on metals and left as it was elsewhere, so another form may be lower in them. Each value is for the lowest structure found in which the adsorbate stays whole, counted from the clean slab and the free adsorbate, and is negative for binding. A member that reacted in every start, or in effect in its lowest structure, is missing. Reactions weren't searched for and no barrier was calculated, so a member with no remark on a lower product may be only metastable too. Members can also differ in their cell, as each one's coverage shows, and unlike surfaces in their slab's thickness and in how fully they're ended."], "members": [{"member": "GaCl3", "note": "0.9 per nm²; Ga bonded to the surface's O at 1.88 Å, with 1 Ga–Cl bond much stretched, with 4 Zn–O bonds of the slab opened; counted from the monomer, though its vapour can be largely dimers; the search also met a lower product of a reaction, at -4.16 eV in r²SCAN+rVV10; its class is unchecked against measurements; its own record has a doubt", "r²SCAN+rVV10": -3.21, "rev-vdW-DF2": -2.72, "RPBE-D3": -2.73, "HSE06-D3": -3.35, "ωB97M-V": -3.16}, {"member": "GaMe3", "note": "0.9 per nm²; Ga bonded to the surface's O at 1.95 Å, with 5 Zn–O bonds of the slab opened; the search also met a lower product of a reaction, at -2.20 eV in r²SCAN+rVV10; its class is unchecked against measurements", "r²SCAN+rVV10": -1.72, "rev-vdW-DF2": -1.3, "RPBE-D3": -1.56, "HSE06-D3": -1.79, "ωB97M-V": -1.64}, {"member": "GaEt3", "note": "0.9 per nm²; Ga bonded to the surface's O at 1.95 Å, with 5 Zn–O bonds of the slab opened; the search also met a lower product of a reaction, at -2.32 eV in r²SCAN+rVV10; its class is unchecked against measurements", "r²SCAN+rVV10": -1.99, "rev-vdW-DF2": -1.58, "RPBE-D3": -1.86, "HSE06-D3": -2.08, "ωB97M-V": -1.9}, {"member": "Ga(NMe2)3", "note": "0.9 per nm²; Ga bonded to the surface's O at 1.85 Å, with 5 Zn–O bonds of the slab opened; counted from the monomer, though its vapour can be largely dimers; its class is unchecked against measurements", "r²SCAN+rVV10": -3.71, "rev-vdW-DF2": -3.11, "RPBE-D3": -3.53, "HSE06-D3": -3.7, "ωB97M-V": -3.67}], "agreement": {"margin": 0.05, "all methods": {"on_each_member's_sign": {"agree": 4, "disagree": 0}, "on_each_pair's_order": {"agree": 6, "disagree": 0}}, "rev-vdW-DF2 against r²SCAN+rVV10": {"on_each_member's_sign": {"agree": 4, "disagree": 0}, "on_each_pair's_order": {"agree": 6, "disagree": 0}, "mean_difference": 0.48, "mean_absolute_difference_as_percent_of_the_mean_size": 18.1, "mean_absolute_difference_in_changes_between_members_as_percent_of_their_mean_size": 8.9}, "RPBE-D3 against r²SCAN+rVV10": {"on_each_member's_sign": {"agree": 4, "disagree": 0}, "on_each_pair's_order": {"agree": 6, "disagree": 0}, "mean_difference": 0.237, "mean_absolute_difference_as_percent_of_the_mean_size": 8.9, "mean_absolute_difference_in_changes_between_members_as_percent_of_their_mean_size": 14.9}, "HSE06-D3 against r²SCAN+rVV10": {"on_each_member's_sign": {"agree": 4, "disagree": 0}, "on_each_pair's_order": {"agree": 6, "disagree": 0}, "mean_difference": -0.0725, "mean_absolute_difference_as_percent_of_the_mean_size": 2.9, "mean_absolute_difference_in_changes_between_members_as_percent_of_their_mean_size": 6.5}, "ωB97M-V against r²SCAN+rVV10": {"on_each_member's_sign": {"agree": 4, "disagree": 0}, "on_each_pair's_order": {"agree": 6, "disagree": 0}, "mean_difference": 0.065, "mean_absolute_difference_as_percent_of_the_mean_size": 2.4, "mean_absolute_difference_in_changes_between_members_as_percent_of_their_mean_size": 2.5}}}]}